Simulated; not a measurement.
{"subject": "Diffusion of Au's own atoms along the Σ11 (113)[1-10] symmetric tilt boundary of Au (fcc)", "series": ["Solutes and the host's own atoms diffusing along the Σ11 (113)[1-10] symmetric tilt boundary of Au (fcc), in which the moving element changes", "Diffusion of the host's own atoms along grain boundaries of Au (fcc), in which the boundary changes", "Diffusion of the host's own atoms along the Σ11 (113)[1-10] symmetric tilt boundary of metals, in which the host changes"], "method": "Plane-wave PAW r²SCAN, at a cutoff of 420 eV, with no spin–orbit coupling, zero-point energy, tunnelling or entropy. The periodic cell has 110 sites and one defect, 8.7 Å from its images. Its size is fixed, as are the atoms at its second boundary, 13.8 Å away. The perfect crystal's cell has 108 sites, and meshes that are about as dense. A learned potential proposed the defect's forms and the hops between them, some of several atoms at once, within about 4.5 Å of the boundary. An optimiser of ours then relaxed on r²SCAN's forces the forms that might be lowest, and the forms and saddles of the lowest routes, aiming at 0.03 eV/Å, on 6 k-points and with a Gaussian smearing of 0.25 eV. Those runs had no spin. Hops in which atoms pass from site to site in a ring round the cell were left out. Each relaxed hop was traced from end to end, in steps that move no atom by more than about 1 Å, so a short one may have no points but its ends and its top. No frequencies were calculated. Each energy is a single point on 29 k-points, with a search for lower electronic states, extrapolated from a smearing of 0.15 eV. There the program solves a few k-points and interpolates to the rest, and the search's trials take a coarser mesh. The other methods are such single points on r²SCAN's deciding structures, on 29 k-points, scaled to their own volume of Au: PBEsol (330 eV, lengths × 0.9893) and RPBE (330 eV, lengths × 1.0183). Lengths, charges and moments are r²SCAN's. A route is a chain of hops that carries the defect on without end, at least partly along the named direction, and its migration barrier is its highest point over that defect's lowest form. An activation energy adds the cost of forming that defect, with the host's atoms taken from or given to the perfect crystal.", "known_errors": "In random cases without a gap, a second search, twice as hard and on another potential, changed the easiest direction's value by 0.03 eV on average (2% of the mean value), and by over 0.1 eV in 4 of 32, and the other direction's by 0.02 eV on average (1% of the mean value), and by over 0.1 eV in 3 of 32. In tests, mostly of metals' grain boundaries, a new search in a cell of about twice the area changed the easiest direction's value by 0.15 eV on average (8% of the mean value), and by over 0.1 eV in 7 of 12, and the other direction's by 0.13 eV on average (6% of the mean value), and by over 0.1 eV in 3 of 11. One ordered boundary or interface at 0 K isn't a real one, which is more disordered and has many routes.", "lab_check": "This sort missed its lab check, of activation energies in metals. Differences between guests in one metal were off by 0.41 eV, or 148% of their measured size. Differences between metals' self-diffusion were off by 0.50 eV, or 54% of their measured size. Most guests' measurements are of the triple product, which includes segregation, and were compared with the route's top over the guest in the perfect crystal. The median of three of our higher-energy boundaries stood for a polycrystal. Each was taken in its easiest direction, though a real polycrystal needs the harder ones too.", "clean_boundary": {"method": "r²SCAN", "crystal": "fcc", "sigma": 11, "disorientation_deg": 50.48, "energy_J_m2": 0.129, "excess_volume_A": 0.14, "work_of_separation_J_m2": 2.0, "roomiest_hole_radius_A": 2.22, "roomiest_hole_radius_in_the_bulk_A": 2.06, "repeat_in_coincidence_cells": 1, "found_by": "A search of 3,383 trials on interatomic potentials, ranked by the learned PET-MAD, varied the grains' slide, the boundary's number of atoms and its repeat, at the crystal's composition. r²SCAN relaxed the lowest candidates, and this is the lowest of those that ended soundly, or the simplest that ties with it."}, "doubts": ["Some of these results are doubtful; see the notes after them."], "in_the_perfect_crystal": [{"defect": "the Au vacancy", "searched": {"PET-MAD": {"starts": 5, "forms": 1, "paths": 1}, "r²SCAN": {"forms": 1, "paths": 1}}, "forms": [{"form": "A", "emptiest_Au_site_before_it_was_emptied": {"neighbours_A": {"Au": [2.92, 2.92, 2.92, 2.92, 2.92, 2.92, 2.92, 2.92, 2.92, 2.92, 2.92, 2.92]}, "next_atom_beyond_those_A": 4.12, "Voronoi_volume_A3": 17.5}, "nearest_atom_to_that_site_now_A": 2.85, "over_the_lowest_form_eV": {"r²SCAN": 0.0}}], "formation_energy_eV": {"r²SCAN": 0.43, "PBEsol": 0.62, "RPBE": 0.3}, "main_hops": [{"hop": 1, "between_forms": ["A", "A"], "atoms_that_move_A": [["Au", 2.79]], "Au_at_the_top": {"neighbours_A": {"Au": [2.68, 2.68, 2.68, 2.68, 3.12, 3.12, 3.12, 3.13]}, "next_atom_beyond_those_A": 3.8, "Voronoi_volume_A3": 21.7, "Bader_charge_e": -0.0}, "top_over_its_two_ends_eV": {"r²SCAN": [0.51, 0.51]}, "top_over_the_lowest_form_eV": {"r²SCAN": 0.51}}], "lowest_route_in_any_direction": {"hops_in_a_repeat": 1, "repeat_A": 2.91, "highest_hop": 1, "migration_barrier_eV": {"r²SCAN": 0.51, "PBEsol": 0.67, "RPBE": 0.46}}}, {"defect": "the Au interstitial", "searched": {"PET-MAD": {"starts": 36, "forms": 2, "paths": 119}, "r²SCAN": {"forms": 1, "paths": 1, "further_tops_looked_at": 4}}, "forms": [{"form": "A", "Au_atom_farthest_off_a_site": {"neighbours_A": {"Au": [2.51, 2.61, 2.61, 2.61, 2.61, 2.82, 3.06, 3.08, 3.09, 3.1]}, "next_atom_beyond_those_A": 4.07, "Voronoi_volume_A3": 16.1, "from_the_nearest_Au_site_A": 1.3, "Bader_charge_e": -0.06}, "host_atoms_well_off_their_sites": 2, "over_the_lowest_form_eV": {"r²SCAN": 0.0}}], "formation_energy_eV": {"r²SCAN": 3.18, "PBEsol": 3.86, "RPBE": 2.76}, "main_hops": [{"hop": 1, "between_forms": ["A", "A"], "atoms_that_move_A": [["Au", 1.21], ["Au", 0.97], ["Au", 0.96]], "Au_at_the_top": {"neighbours_A": {"Au": [2.54, 2.56, 2.59, 2.6, 2.63, 2.67]}, "next_atom_beyond_those_A": 3.13, "Voronoi_volume_A3": 16.3, "Bader_charge_e": -0.05}, "top_over_its_two_ends_eV": {"r²SCAN": [0.01, 0.01]}, "top_over_the_lowest_form_eV": {"r²SCAN": 0.01}}], "lowest_route_in_any_direction": {"hops_in_a_repeat": 2, "repeat_A": 4.12, "highest_hop": 1, "migration_barrier_eV": {"r²SCAN": 0.01, "PBEsol": 0.03, "RPBE": 0.02}}}], "at_the_boundary": [{"defect": "the Au vacancy", "searched": {"PET-MAD": {"starts": 20, "forms": 4, "paths": 15}, "r²SCAN": {"forms": 4, "paths": 3, "further_tops_looked_at": 1}}, "forms": [{"form": "A", "emptiest_Au_site_before_it_was_emptied": {"height_A": 3.84, "neighbours_A": {"Au": [2.88, 2.9, 2.9, 2.9, 2.9, 2.91, 2.91, 2.92, 2.92, 2.95, 2.95, 2.95]}, "next_atom_beyond_those_A": 4.08, "Voronoi_volume_A3": 17.5}, "nearest_atom_to_that_site_now_A": 2.82, "over_the_lowest_form_eV": {"r²SCAN": 0.0}}, {"form": "B", "emptiest_Au_site_before_it_was_emptied": {"height_A": 1.37, "neighbours_A": {"Au": [2.74, 2.87, 2.88, 2.88, 2.9, 2.9, 2.92, 2.92, 2.96, 2.98, 2.98]}, "next_atom_beyond_those_A": 4.0, "Voronoi_volume_A3": 18.0}, "nearest_atom_to_that_site_now_A": 2.52, "over_the_lowest_form_eV": {"r²SCAN": 0.04}}, {"form": "C", "emptiest_Au_site_before_it_was_emptied": {"height_A": 2.51, "neighbours_A": {"Au": [2.87, 2.88, 2.88, 2.92, 2.92, 2.93, 2.93, 2.94, 2.94, 2.95, 2.95, 2.95]}, "next_atom_beyond_those_A": 4.09, "Voronoi_volume_A3": 17.6}, "nearest_atom_to_that_site_now_A": 2.75, "over_the_lowest_form_eV": {"r²SCAN": 0.06}}, {"form": "D", "emptiest_Au_site_before_it_was_emptied": {"height_A": 0.0, "neighbours_A": {"Au": [2.92, 2.92, 2.94, 2.94, 2.94, 2.94, 2.96, 2.96, 2.98, 2.98, 2.98, 2.98]}, "next_atom_beyond_those_A": 4.16, "Voronoi_volume_A3": 18.5}, "nearest_atom_to_that_site_now_A": 2.86, "over_the_lowest_form_eV": {"r²SCAN": 0.2}}], "formation_energy_eV": {"r²SCAN": 0.44, "PBEsol": 0.6, "RPBE": 0.31}, "main_hops": [{"hop": 1, "between_forms": ["B", "B"], "atoms_that_move_A": [["Au", 2.86]], "Au_at_the_top": {"height_A": 1.16, "neighbours_A": {"Au": [2.71, 2.73, 2.74, 2.77, 2.92, 2.98, 2.99]}, "next_atom_beyond_those_A": 3.4, "Voronoi_volume_A3": 20.8, "Bader_charge_e": -0.01}, "top_over_its_two_ends_eV": {"r²SCAN": [0.12, 0.12]}, "top_over_the_lowest_form_eV": {"r²SCAN": 0.16}}, {"hop": 2, "between_forms": ["B", "C"], "atoms_that_move_A": [["Au", 2.73]], "Au_at_the_top": {"height_A": 1.85, "neighbours_A": {"Au": [2.69, 2.69, 2.69, 2.71, 2.97, 3.18, 3.25, 3.34]}, "next_atom_beyond_those_A": 3.6, "Voronoi_volume_A3": 21.9, "Bader_charge_e": -0.01}, "top_over_its_two_ends_eV": {"r²SCAN": [0.4, 0.38]}, "top_over_the_lowest_form_eV": {"r²SCAN": 0.44}}, {"hop": 3, "between_forms": ["B", "C"], "atoms_that_move_A": [["Au", 2.67]], "Au_at_the_top": {"height_A": 1.91, "neighbours_A": {"Au": [2.7, 2.7, 2.72, 2.72]}, "next_atom_beyond_those_A": 3.08, "Voronoi_volume_A3": 21.5, "Bader_charge_e": -0.0}, "top_over_its_two_ends_eV": {"r²SCAN": [0.41, 0.39]}, "top_over_the_lowest_form_eV": {"r²SCAN": 0.45}}], "lowest_route_along_[1-10]": {"hops_in_a_repeat": 1, "repeat_A": {"[1-10]": 2.92, "[33-2]": 0.0}, "highest_hop": 1, "migration_barrier_eV": {"r²SCAN": 0.16, "PBEsol": 0.2, "RPBE": 0.14}}, "lowest_route_along_[33-2]": {"hops_in_a_repeat": 2, "repeat_A": {"[1-10]": 1.46, "[33-2]": 4.84}, "highest_hop": 3, "migration_barrier_eV": {"r²SCAN": 0.45, "PBEsol": 0.58, "RPBE": 0.4}}}, {"defect": "the Au interstitial", "searched": {"PET-MAD": {"starts": 49, "forms": 2, "paths": 6}, "r²SCAN": {"forms": 2, "paths": 1, "further_tops_looked_at": 1}}, "forms": [{"form": "A", "Au_atom_farthest_off_a_site": {"height_A": 0.0, "neighbours_A": {"Au": [2.59, 2.59, 2.65, 2.65, 2.66, 2.66, 2.78, 2.79]}, "next_atom_beyond_those_A": 3.61, "Voronoi_volume_A3": 15.9, "from_the_nearest_Au_site_A": 1.94, "Bader_charge_e": -0.08}, "host_atoms_well_off_their_sites": 1, "over_the_lowest_form_eV": {"r²SCAN": 0.0}}, {"form": "B", "Au_atom_farthest_off_a_site": {"height_A": 2.68, "neighbours_A": {"Au": [2.59, 2.59, 2.66, 2.66, 2.68, 2.68, 2.69, 2.91]}, "next_atom_beyond_those_A": 3.45, "Voronoi_volume_A3": 16.2, "from_the_nearest_Au_site_A": 1.68, "Bader_charge_e": -0.06}, "host_atoms_well_off_their_sites": 8, "over_the_lowest_form_eV": {"r²SCAN": 0.07}}], "formation_energy_eV": {"r²SCAN": 1.75, "PBEsol": 2.19, "RPBE": 1.52}, "main_hops": [{"hop": 1, "between_forms": ["A", "A"], "atoms_that_move_A": [["Au", 2.38], ["Au", 2.27], ["Au", 2.06]], "Au_at_the_top": {"height_A": 1.19, "neighbours_A": {"Au": [2.57, 2.62, 2.64, 2.66, 2.79, 2.82, 2.83, 2.93, 3.2]}, "next_atom_beyond_those_A": 3.48, "Voronoi_volume_A3": 16.9, "Bader_charge_e": -0.04}, "top_over_its_two_ends_eV": {"r²SCAN": [0.28, 0.28]}, "top_over_the_lowest_form_eV": {"r²SCAN": 0.28}}], "lowest_route_along_[1-10]": {"hops_in_a_repeat": 1, "repeat_A": {"[1-10]": 4.38, "[33-2]": 4.84}, "highest_hop": 1, "migration_barrier_eV": {"r²SCAN": 0.28, "PBEsol": 0.33, "RPBE": 0.25}}, "lowest_route_along_[33-2]": {"hops_in_a_repeat": 1, "repeat_A": {"[1-10]": 4.38, "[33-2]": 4.84}, "highest_hop": 1, "migration_barrier_eV": {"r²SCAN": 0.28, "PBEsol": 0.33, "RPBE": 0.25}}}], "result": {"in the perfect crystal": {"carried_in_r²SCAN_by": "the Au vacancy", "activation_energy_eV": {"r²SCAN": 0.94, "PBEsol": 1.29, "RPBE": 0.76}}, "along [1-10]": {"carried_in_r²SCAN_by": "the Au vacancy", "activation_energy_eV": {"r²SCAN": 0.6, "PBEsol": 0.8, "RPBE": 0.46}}, "along [33-2]": {"carried_in_r²SCAN_by": "the Au vacancy", "activation_energy_eV": {"r²SCAN": 0.89, "PBEsol": 1.18, "RPBE": 0.71}}, "easiest_direction_less_the_perfect_crystal_eV": {"r²SCAN": -0.33, "PBEsol": -0.48, "RPBE": -0.31}, "agreement": "The methods agree on the sign. In r²SCAN, PBEsol and RPBE the activation energy is lower along the boundary. They span 0.17 eV, or 35% of the largest.", "log10_rates": {"about": "The common logarithm of (kT/h) exp(−E/kT), per second, with that activation energy as E. The prefactor is assumed, and entropies and correlation are left out, so it may be off by a few powers of ten.", "at_100_C": {"easiest direction": {"r²SCAN": 4.8, "PBEsol": 2.1, "RPBE": 6.7, "spread": 4.6}, "perfect crystal": {"r²SCAN": 0.2, "PBEsol": -4.5, "RPBE": 2.6, "spread": 7.1}}, "at_400_C": {"easiest direction": {"r²SCAN": 8.7, "PBEsol": 7.2, "RPBE": 9.7, "spread": 2.5}, "perfect crystal": {"r²SCAN": 6.1, "PBEsol": 3.5, "RPBE": 7.5, "spread": 4.0}}}}, "structures": {"of": "the Au vacancy, at the boundary, relaxed in r²SCAN", "cell_A": [[7.2911, 4.8364, 0.0], [-7.2911, 4.8364, 0.0], [0.0, 0.0, 27.6438]], "boundary_at_z_A": 13.82, "symbols": "Au Au Au Au Au Au Au Au Au Au Au Au Au Au Au Au Au Au Au Au Au Au Au Au Au Au Au Au Au Au Au Au Au Au Au Au Au Au Au Au Au Au Au Au Au Au Au Au Au Au Au Au Au Au Au Au Au Au Au Au Au Au Au Au Au Au Au Au Au Au Au Au Au Au Au Au Au Au Au Au Au Au Au Au Au Au Au Au Au Au Au Au Au Au Au Au Au Au Au Au Au Au Au Au Au Au Au Au Au", "lowest_form_A": [[-2.19, 7.29, 0.0], [-3.65, 5.07, 1.37], [-3.65, 5.07, 26.27], [0.73, 7.29, 0.0], [-0.73, 5.07, 1.37], [-0.73, 5.07, 26.27], [2.19, 2.45, 0.0], [0.73, 0.24, 1.37], [0.73, 0.24, 26.27], [3.65, 7.29, 0.0], [2.19, 5.07, 1.37], [2.19, 5.07, 26.27], [6.56, 7.29, 0.0], [5.1, 5.07, 1.37], [5.1, 5.07, 26.27], [-0.73, 7.7, 2.52], [-2.19, 5.51, 3.85], [-2.19, 8.12, 5.06], [-3.64, 5.94, 6.34], [-0.76, 8.56, 7.58], [-2.19, 6.42, 8.84], [-3.63, 6.83, 11.28], [-0.76, 9.42, 12.38], [-2.19, 7.23, 13.79], [-0.74, 9.43, 15.15], [-3.65, 6.8, 16.31], [-2.19, 8.99, 17.63], [-2.19, 6.37, 18.83], [-0.73, 8.56, 20.11], [-3.65, 5.93, 21.32], [-2.19, 8.13, 22.6], [-2.19, 5.51, 23.8], [-0.73, 7.7, 25.12], [2.19, 7.7, 2.52], [0.73, 5.5, 3.85], [0.73, 8.12, 5.03], [-0.73, 5.94, 6.34], [2.17, 8.56, 7.52], [0.73, 6.36, 8.8], [0.67, 8.98, 9.98], [-0.75, 6.83, 11.28], [2.17, 9.41, 12.42], [0.72, 7.2, 13.79], [2.18, 9.42, 15.16], [-0.73, 6.8, 16.31], [0.72, 8.99, 17.62], [0.73, 6.37, 18.82], [2.18, 8.57, 20.11], [-0.73, 5.93, 21.32], [0.73, 8.13, 22.6], [0.73, 5.51, 23.8], [2.19, 7.7, 25.12], [3.65, 2.86, 2.52], [2.19, 0.67, 3.85], [2.19, 3.28, 5.03], [0.72, 1.09, 6.33], [3.68, 3.73, 7.58], [2.18, 1.52, 8.81], [2.25, 4.14, 9.98], [0.72, 1.96, 11.28], [3.68, 4.59, 12.38], [2.19, 2.36, 13.79], [3.64, 4.59, 15.15], [0.72, 1.96, 16.31], [2.19, 4.16, 17.63], [2.18, 1.53, 18.82], [3.64, 3.73, 20.11], [0.73, 1.1, 21.32], [2.19, 3.29, 22.6], [2.19, 0.67, 23.8], [3.65, 2.87, 25.12], [5.1, 7.7, 2.52], [3.65, 5.5, 3.85], [3.65, 8.13, 5.04], [2.2, 5.93, 6.33], [5.11, 8.54, 7.52], [3.68, 6.32, 8.82], [3.65, 8.99, 9.97], [2.19, 6.79, 11.29], [5.1, 9.45, 12.43], [3.65, 7.21, 13.79], [5.1, 9.43, 15.17], [2.19, 6.79, 16.31], [3.64, 8.99, 17.63], [3.64, 6.37, 18.83], [5.1, 8.56, 20.11], [2.19, 5.93, 21.32], [3.64, 8.13, 22.6], [3.64, 5.51, 23.8], [5.1, 7.7, 25.12], [8.02, 7.7, 2.52], [6.56, 5.5, 3.85], [6.56, 8.13, 5.04], [5.11, 5.91, 6.33], [8.04, 8.56, 7.52], [6.53, 6.31, 8.83], [6.56, 8.99, 9.97], [5.1, 6.78, 11.27], [8.04, 9.41, 12.42], [6.56, 7.21, 13.79], [8.02, 9.42, 15.16], [5.1, 6.8, 16.31], [6.56, 8.99, 17.64], [6.56, 6.37, 18.83], [8.02, 8.57, 20.11], [5.1, 5.93, 21.32], [6.56, 8.13, 22.6], [6.56, 5.51, 23.8], [8.02, 7.7, 25.12]], "top_of_the_easiest_route_A": [[-2.19, 7.29, 0.0], [-3.65, 5.07, 1.37], [-3.65, 5.07, 26.27], [0.73, 7.29, 0.0], [-0.73, 5.07, 1.37], [-0.73, 5.07, 26.27], [2.19, 2.45, 0.0], [0.73, 0.24, 1.37], [0.73, 0.24, 26.27], [3.65, 7.29, 0.0], [2.19, 5.07, 1.37], [2.19, 5.07, 26.27], [6.56, 7.29, 0.0], [5.1, 5.07, 1.37], [5.1, 5.07, 26.27], [-0.72, 7.7, 2.52], [-2.17, 5.52, 3.85], [-2.17, 8.14, 5.05], [-3.62, 5.95, 6.34], [-0.7, 8.58, 7.54], [-2.15, 6.4, 8.85], [-2.11, 9.02, 10.03], [-3.61, 6.9, 11.39], [-2.18, 7.03, 13.88], [-0.79, 9.37, 14.91], [-3.7, 6.72, 16.33], [-2.21, 8.93, 17.59], [-2.22, 6.32, 18.82], [-0.75, 8.53, 20.09], [-3.67, 5.9, 21.32], [-2.2, 8.11, 22.6], [-2.2, 5.5, 23.8], [-0.74, 7.7, 25.12], [2.19, 7.7, 2.52], [0.74, 5.52, 3.85], [0.74, 8.14, 5.05], [-0.7, 5.95, 6.34], [2.21, 8.59, 7.54], [0.77, 6.4, 8.85], [0.72, 9.02, 10.07], [-0.69, 6.9, 11.38], [2.19, 9.41, 12.44], [0.75, 7.17, 13.8], [2.12, 9.35, 15.16], [-0.74, 6.77, 16.32], [0.67, 8.95, 17.59], [0.7, 6.33, 18.82], [2.16, 8.52, 20.1], [-0.75, 5.91, 21.32], [0.71, 8.11, 22.6], [0.72, 5.49, 23.8], [2.18, 7.7, 25.12], [3.65, 2.87, 2.52], [2.2, 0.68, 3.85], [2.2, 3.31, 5.04], [0.76, 1.12, 6.32], [3.67, 3.74, 7.54], [2.22, 1.58, 8.85], [2.29, 4.2, 10.08], [0.75, 1.93, 11.33], [4.55, 4.62, 12.66], [2.15, 2.33, 13.81], [3.54, 4.5, 15.17], [0.66, 1.87, 16.29], [2.15, 4.09, 17.64], [2.15, 1.48, 18.82], [3.62, 3.69, 20.1], [0.71, 1.07, 21.32], [2.17, 3.27, 22.6], [2.18, 0.66, 23.8], [3.64, 2.86, 25.12], [5.11, 7.71, 2.52], [3.66, 5.52, 3.84], [3.66, 8.14, 5.04], [2.21, 5.95, 6.33], [5.13, 8.59, 7.54], [3.68, 6.39, 8.81], [3.64, 9.04, 9.99], [2.25, 6.76, 11.35], [5.13, 9.43, 12.43], [3.66, 7.16, 13.8], [5.06, 9.33, 15.2], [2.16, 6.74, 16.32], [3.61, 8.93, 17.64], [3.62, 6.31, 18.82], [5.08, 8.52, 20.11], [2.17, 5.91, 21.32], [3.63, 8.11, 22.61], [3.63, 5.49, 23.8], [5.1, 7.7, 25.12], [8.03, 7.7, 2.52], [6.57, 5.51, 3.84], [6.58, 8.14, 5.04], [5.13, 5.95, 6.32], [8.06, 8.59, 7.54], [6.61, 6.38, 8.8], [6.63, 9.03, 9.99], [5.17, 6.87, 11.24], [8.07, 9.41, 12.44], [6.55, 7.15, 13.76], [7.96, 9.36, 15.18], [5.08, 6.69, 16.29], [6.53, 8.93, 17.64], [6.53, 6.32, 18.82], [8.0, 8.53, 20.11], [5.08, 5.9, 21.32], [6.55, 8.11, 22.61], [6.55, 5.49, 23.8], [8.02, 7.7, 25.12]]}, "notes_on_the_results": {"doubts": ["For the Au interstitial, at the boundary: its highest hop along [1-10] moves 3 atoms at once, by 6.7 Å in all, in a cell only 8.7 Å wide, so its barrier may depend on that width.", "For the Au interstitial, at the boundary: its highest hop along [33-2] moves 3 atoms at once, by 6.7 Å in all, in a cell only 8.7 Å wide, so its barrier may depend on that width."]}, "run_times": ["search for forms and paths on the learned potential PET-MAD, 2 runs (109 to 111 atoms): 112 to 328 s each on 16 vCPUs (Intel Xeon).", "r²SCAN relaxations of forms, paths and saddles in the DFT code, 14 runs (107 to 111 atoms): 253 to 2,657 s each on 8 vCPUs (AMD EPYC, Intel Xeon).", "search for forms and paths on the learned potential PET-MAD, 10 runs (107 to 111 atoms): 2 to 1,087 s each on 8 vCPUs (AMD EPYC, Intel Xeon).", "r²SCAN single point, with a search for lower electronic states, in the DFT code, 11 runs (109 to 111 atoms): 32 to 43 s each on one H100.", "PBEsol stresses of the perfect crystal, for its lattice, in the DFT code (1 atoms): 5 s on 16 vCPUs (AMD EPYC).", "PBEsol single point, with a search for lower electronic states, in the DFT code, 8 runs (109 to 111 atoms): 17 to 25 s each on one H100.", "RPBE stresses of the perfect crystal, for its lattice, in the DFT code (1 atoms): 8 s on 16 vCPUs (AMD EPYC).", "RPBE single point, with a search for lower electronic states, in the DFT code, 8 runs (109 to 111 atoms): 16 to 29 s each on one H100.", "r²SCAN single point, with a search for lower electronic states, in the DFT code, 5 runs (107 to 109 atoms): 30 to 39 s each on one H200.", "PBEsol single point, with a search for lower electronic states, in the DFT code, 5 runs (107 to 109 atoms): 17 to 22 s each on one H200.", "RPBE single point, with a search for lower electronic states, in the DFT code, 5 runs (107 to 109 atoms): 12 to 17 s each on one H200."]}